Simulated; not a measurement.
{"formula": "RbCr3S3", "space_group": "P6_3/m", "property": "altermagnetism and spin splitting", "method": {"name": "r²SCAN", "program": "dft", "known_error": "Its classing of a given order agreed with a second analysis for all 137 antiferromagnets in our tests, so it is as sure as the calculated order and structure."}, "notes": ["In the calculated order, spins are opposed in all of the Cr–Cr pairs at 2.78 Å and in none at 2.98 Å. The real crystal's pattern can be another.", "The remaining notes are on the crystal's structure and ground state.", "r²SCAN can choose the wrong magnetic order, or give one to a crystal that really has none."], "caution": "The crystal's structure or ground state is in some doubt; see the notes after the results.", "values": {"is_altermagnet": false, "largest_spin_moment_within_a_sphere_μB": 3.06}, "structure": {"cell": {"a": 9.009, "c": 4.381}, "sites": [["Rb", "2c", "1/3", "2/3", 0.25], ["Cr", "6h", 0.0319, 0.2048, 0.25], ["S", "6h", 0.3292, 0.2765, 0.25]], "relaxed_in": "r²SCAN", "starting_structure": "a guess, made by putting other elements into another crystal's structure, and relaxing or resizing it with learned potentials"}, "ground_state": {"method": "r²SCAN", "program": "dft", "energy_above_hull_meV_per_atom": 0, "magnetic_order": "antiferromagnetic"}, "notes_on_the_results": {"notes": ["It isn't an altermagnet, since an inversion takes one spin's atoms to the other's, which makes the two spins' bands the same at every k-point. None of the orders that were searched is one.", "The remaining notes are on the crystal's structure and ground state.", "Without a U, the gap in r²SCAN of a compound with moments on an open d shell can be several times too narrow."]}}